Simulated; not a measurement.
{"formula": "RaPtO3", "space_group": "P6_3mc", "property": "Bader charges", "method": {"name": "r²SCAN, with Bader's analysis of the density", "program": "our DFT code", "known_error": "In our tests on over 100 crystals, our DFT code's and VASP's mean charges of an element differed by 0.01 e in the median, and by about 0.3 e at most, in perchlorates, where our DFT code's match a calculation with all the electrons."}, "notes": ["A Bader charge is not an oxidation state: in a salt it's usually smaller, and in an alloy it also counts how the atoms share the space.", "Our own script averages the atoms' charges, and gives any maximum of the density on a bond between two like atoms of a non-metal or metalloid to those atoms.", "The values leave out spin–orbit coupling.", "The remaining notes are on the crystal's structure and ground state.", "Nearly all the compounds of Ra from which the hull is built are copies of like elements' compounds, so a missing competing phase is likelier than usual.", "In our tests on compounds of Rh, Ir, Pd, Pt or Au with oxygen or a halogen, the gap in r²SCAN was typically 30 to 50% narrower than HSE06's, which may itself be too wide.", "With spin–orbit coupling a gap in r²SCAN is usually too narrow, so it needn't be nearer the real one than the gap without."], "structure": {"cell": {"a": 5.837, "c": 5.558}, "sites": [["Ra", "2b", "1/3", "2/3", 0], ["Pt", "2a", 0, 0, 0.1377], ["O", "6c", 0.1472, 0.8528, 0.3866]], "relaxed_in": "r²SCAN", "starting_structure": "a guess, made by putting other elements into another crystal's structure, with its cell estimated from like compounds, by learned potentials and a fit to DFT's volumes"}, "values": {"mean_charges_e": {"Ra": 1.68, "Pt": 1.44, "O": -1.04}, "mean_basin_volumes_Å3": {"Ra": 28.1, "Pt": 13.0, "O": 13.6}}, "ground_state": {"method": "r²SCAN", "program": "our DFT code", "energy_above_hull_meV_per_atom": 0, "magnetic_order": "none"}, "run_times": {"this_property": ["Our DFT code, r²SCAN single point with Bader charges (10 atoms, 7×7×7 k-mesh): 25 s on 4 vCPUs (Intel Xeon)."]}}